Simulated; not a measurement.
{"material": "amorphous As₄₂Ge₁₀Ga₇Te₄₁", "family": "chalcogenide glasses", "design": {"Ge": 10, "As": 42, "Sb": 0, "Si": 0, "Ga": 7, "chalcogens": {"Te": 100}}, "nominal_atomic_percent": {"As": 42, "Ge": 10, "Ga": 7, "Te": 41.0}, "method": "One small cell of this glass, which a learned potential quenched from the melt. r²SCAN-D3 in the DFT code relaxed the atoms without spin, in a cell whose volume the potential had set, and HSE06 was run on the result. A gap lies between a cell's highest filled and lowest empty levels at Γ. The gap without tail states leaves about four orbitals per hundred atoms out of each band. The formation energy is from the elements' crystals, with no correction. The quench is many orders of magnitude faster than any real melt's, and the glass has no hydrogen or pores, so a deposited film may be denser or lighter. This composition may crystallise or unmix when it is really melted. In tests r²SCAN-D3 lowered the potential's resting cells by 20 to 75 meV/atom, so the potential's structures are approximate.", "check_against_measurements": "None of these values has been checked against measurements.", "atoms_in_the_cell": {"As": 34, "Ga": 6, "Ge": 8, "Te": 33}, "shows_crystalline_order": false, "formation_energy_ev_per_atom": 0.033, "r2scan_gap_ev": 0.292, "r2scan_gap_without_tail_states_ev": 1.17, "hse06_gap_ev": 0.534, "hse06_gap_without_tail_states_ev": 1.523, "relaxation": {"converged": true, "steps": 19, "energy_change_ev": -1.671, "largest_force_left_ev_per_angstrom": 0.041}, "structure_from_the_learned_potential": {"cubic_cell_side_angstrom": 13.607, "positions_angstrom": {"As": [[4.514, 12.085, 11.657], [3.857, 6.84, 11.98], [9.512, 3.777, 2.018], [4.491, 12.717, 7.417], [0.682, 2.152, 5.374], [3.494, 10.95, 5.973], [1.445, 3.24, 7.489], [9.431, 4.917, 11.917], [2.675, 12.724, 4.426], [9.9, 12.681, 9.939], [2.162, 12.059, 12.428], [8.502, 11.989, 6.31], [6.672, 5.838, 5.219], [7.127, 7.28, 0.747], [0.986, 8.685, 12.073], [9.236, 1.521, 3.036], [0.762, 13.138, 5.974], [4.86, 6.933, 1.695], [2.451, 9.928, 0.041], [10.61, 2.804, 9.097], [8.528, 3.866, 9.876], [1.649, 11.417, 9.287], [9.853, 2.113, 12.839], [1.234, 10.691, 6.94], [12.682, 9.052, 0.012], [4.175, 0.746, 5.535], [11.441, 12.46, 0.906], [9.727, 5.227, 4.008], [2.502, 0.047, 8.567], [0.512, 10.444, 1.478], [8.298, 7.236, 3.975], [13.314, 0.821, 11.349], [5.182, 12.659, 2.107], [8.436, 4.181, 5.863]], "Ga": [[7.165, 6.002, 12.181], [12.132, 8.244, 3.926], [11.605, 1.309, 3.527], [9.095, 8.072, 6.174], [12.368, 4.39, 9.84], [13.128, 0.548, 0.228]], "Ge": [[6.383, 10.508, 2.15], [3.334, 3.865, 9.755], [3.258, 4.341, 6.181], [10.985, 11.57, 6.28], [10.933, 1.152, 10.859], [9.422, 0.331, 0.898], [4.943, 6.823, 7.846], [5.568, 5.056, 3.163]], "Te": [[11.779, 2.39, 5.884], [12.443, 12.436, 4.148], [3.561, 3.488, 3.717], [12.913, 2.664, 1.73], [2.99, 6.907, 5.904], [2.788, 6.65, 9.558], [8.76, 10.995, 3.242], [4.963, 4.456, 12.074], [6.956, 3.675, 1.455], [6.964, 13.297, 0.199], [7.603, 1.901, 11.524], [0.491, 3.296, 11.521], [8.169, 0.153, 8.239], [4.958, 8.808, 3.538], [6.576, 9.601, 13.331], [7.014, 7.688, 10.159], [4.178, 0.848, 10.475], [11.79, 11.144, 12.268], [11.581, 8.98, 6.421], [2.072, 0.114, 0.82], [10.344, 8.998, 2.109], [9.493, 5.858, 7.58], [1.554, 6.402, 13.172], [11.303, 6.539, 11.071], [13.524, 5.328, 7.688], [5.333, 4.017, 7.85], [1.03, 8.828, 3.426], [9.435, 8.879, 10.794], [7.471, 9.784, 7.284], [6.336, 0.002, 4.261], [3.997, 10.299, 9.769], [12.316, 5.639, 3.883], [12.064, 12.5, 8.45]]}}, "structure_relaxed_by_dft": {"cubic_cell_side_angstrom": 13.607, "positions_angstrom": {"As": [[4.319, 12.472, 11.722], [3.797, 6.909, 12.195], [9.699, 3.458, 1.759], [4.492, 12.705, 7.49], [0.59, 2.045, 5.394], [3.556, 10.777, 6.207], [1.453, 3.259, 7.425], [9.152, 4.856, 12.04], [2.696, 12.352, 4.448], [9.993, 12.669, 9.986], [2.055, 12.164, 12.642], [8.52, 12.132, 6.273], [6.852, 5.612, 4.912], [7.148, 7.073, 0.794], [1.083, 8.87, 12.155], [9.193, 1.335, 2.978], [0.792, 12.978, 5.933], [4.884, 7.007, 1.766], [2.548, 10.049, 0.195], [10.499, 2.834, 9.133], [8.409, 3.807, 9.936], [1.56, 11.39, 9.441], [9.618, 1.944, 12.871], [1.262, 10.645, 7.09], [12.785, 8.975, 0.151], [3.925, 0.589, 5.55], [11.533, 12.429, 0.95], [9.848, 5.225, 3.666], [2.383, 13.516, 8.476], [0.539, 10.486, 1.591], [8.305, 7.309, 3.723], [13.286, 0.965, 11.356], [5.398, 12.501, 2.224], [8.733, 4.16, 5.611]], "Ga": [[7.028, 6.144, 12.125], [12.267, 8.38, 4.019], [11.517, 1.211, 3.638], [8.969, 8.096, 5.998], [12.209, 4.445, 9.823], [13.062, 0.651, 0.197]], "Ge": [[6.695, 10.415, 2.393], [3.419, 4.315, 9.667], [3.243, 4.331, 6.065], [10.954, 11.606, 6.454], [10.905, 1.233, 10.91], [9.415, 0.08, 0.861], [5.783, 6.566, 7.099], [5.52, 4.908, 2.963]], "Te": [[11.78, 2.365, 5.952], [12.37, 12.274, 4.269], [3.355, 3.53, 3.582], [12.779, 2.682, 1.885], [3.172, 6.897, 6.027], [3.373, 7.091, 9.575], [9.074, 11.018, 3.421], [4.888, 4.485, 12.032], [6.966, 3.635, 1.232], [6.93, 13.127, 0.213], [7.409, 1.875, 11.452], [0.263, 3.508, 11.632], [8.129, 0.027, 8.424], [5.397, 8.652, 3.834], [6.983, 9.598, 13.577], [6.767, 7.706, 10.027], [3.603, 1.092, 10.463], [11.545, 10.913, 12.463], [11.456, 9.011, 6.491], [1.981, 0.306, 0.945], [10.479, 8.962, 2.17], [9.308, 5.915, 7.459], [1.39, 6.439, 13.049], [10.958, 6.539, 11.263], [13.509, 5.332, 7.698], [5.351, 3.872, 7.654], [1.191, 8.859, 3.529], [9.477, 8.544, 9.833], [7.537, 9.922, 7.249], [6.161, 0.465, 4.172], [4.014, 10.51, 10.013], [12.348, 5.792, 3.769], [12.139, 12.782, 8.457]]}}, "run_times": ["a learned potential's quench at 0.5 K/ps in LAMMPS, 4 melts to a run, 4 runs (400 atoms): 8,189 to 8,250 s each on 4 vCPUs (AMD EPYC).", "a learned potential's quench of 6 small cells in LAMMPS (81 atoms): 294 s on 4 vCPUs (AMD EPYC).", "r²SCAN-D3 relaxation, 6 runs (78 to 81 atoms): 189 to 409 s each on 16 vCPUs (AMD EPYC, Intel Xeon).", "r²SCAN-D3 single point, 6 runs (78 to 81 atoms): 9 to 19 s each on 16 vCPUs (AMD EPYC).", "HSE06 single point, 6 runs (78 to 81 atoms): 28 to 50 s each on 16 vCPUs (AMD EPYC)."]}